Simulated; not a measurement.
{"formula": "K5AtO6", "space_group": "C2/m", "property": "Bader charges", "method": {"name": "r²SCAN, with Bader's analysis of the density", "program": "our DFT code", "known_error": "In our tests on over 100 crystals, our DFT code's and VASP's mean charges of an element differed by 0.01 e in the median, and by about 0.3 e at most, in perchlorates, where our DFT code's match a calculation with all the electrons."}, "notes": ["A Bader charge is not an oxidation state: in a salt it's usually smaller, and in an alloy it also counts how the atoms share the space.", "Our own script averages the atoms' charges, and gives any maximum of the density on a bond between two like atoms of a non-metal or metalloid to those atoms.", "The values leave out spin–orbit coupling.", "The remaining notes are on the crystal's structure and ground state.", "Nearly all the compounds of At from which the hull is built are copies of like elements' compounds, so a missing competing phase is likelier than usual.", "Spin–orbit coupling, left out unless a result names it, is strong in At. In our r²SCAN tests it raised four astatides' formation energies by 0.2 eV per At atom, lowered KAtF₄'s by as much, and narrowed the astatides' gaps by up to 0.9 eV.", "The gap in r²SCAN is typically 20 to 30% too narrow, by our tests."], "values": {"mean_charges_e": {"K": 0.83, "At": 3.21, "O": -1.23}, "mean_basin_volumes_Å3": {"K": 20.2, "At": 11.8, "O": 17.1}}, "structure": {"cell": {"a": 6.541, "b": 11.118, "c": 6.343, "beta": 110.95}, "sites": [["K", "2a", 0, 0, 0], ["K", "4g", 0, 0.3294, 0], ["K", "4h", 0, 0.1655, 0.5], ["At", "2d", 0, 0.5, 0.5], ["O", "4i", 0.3147, 0, 0.6946], ["O", "8j", 0.1938, 0.3713, 0.7001]], "relaxed_in": "r²SCAN", "starting_structure": "a guess, made by putting other elements into another crystal's structure, with its cell estimated from like compounds, by learned potentials and a fit to DFT's volumes"}, "ground_state": {"method": "r²SCAN", "program": "our DFT code", "energy_above_hull_meV_per_atom": 0, "magnetic_order": "none"}, "run_times": {"this_property": ["Our DFT code, r²SCAN single point with Bader charges (12 atoms, 192 k-points): 34 s on 4 vCPUs (Intel Xeon)."]}}